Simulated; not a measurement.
{"property": "local vibrational modes of a defect", "host": "zinc-blende InP", "formula": "InP", "defect": "C on a site of P paired with Cd on a site of In", "symbol": "C_P–Cd_In", "charge": "-1", "space_group_of_the_host": "F-43m", "series": ["Local modes of C on a site of P paired with another defect, in zinc-blende InP", "Local modes of C_P–Cd_In in zinc-blende InP, by charge", "Local modes of C_P–Cd_In(-1) across hosts"], "method": "Every value is calculated by DFT, and not measured, in the plane-wave PAW program VASP 6.6.1, and is in the meta-GGA r²SCAN unless it's under another method's name. The cell has 64 sites, on the lattice of r²SCAN in our DFT code, with a shifted 2×2×2 k-mesh, a cutoff of 500 eV and the PAW files C_GW_new, Cd_GW, In_d and P_GW. Its charge has a uniform background, and its forces no correction for that. Each run began with a rough one in PBEsol, from neutral atoms, whose mismatch in charge can set off a BRMIX warning there. The form and spin that it starts from were the lowest at this charge in HSE06, in a search of many sites, shapes and spins in our DFT code, on an earlier build, in which this charge is stable for some Fermi levels. That leaves out states whose carrier spreads into the host's bands. Such a search misses a lower form in about 4% of cases. r²SCAN relaxed that start, and moved the light atom (C#1) by ±0.02 Å along three axes. The other force constants began as the perfect supercell's in r²SCAN, with guessed springs for new bonds. Those that a local mode needs were then calculated, by further moves along it, until at least 95% of it lay along calculated moves. That analysis is by our own code. To compare methods, the GGAs PBEsol and RPBE were each set to relax the defect in that cell, and to move it there along the highest of those modes, up to three (only the highest of a degenerate set), allowing for a small change in their shape. All keep that one lattice. Each method's own would change its values. There is no dispersion term, spin–orbit coupling, temperature or zero-point expansion of the lattice.", "lab_check": "For modes of heavier atoms, r²SCAN passed a check against 45 measured lines in semiconductors, with none in an oxide. It found no mode for one. Its harmonic values of the rest were 2.0% off on average and 9% at worst, and its changes between defects in one host were 8% off, with the right sign in 269 of the 270 that were over 3%. HSE06 was about 2% off, and PBEsol and RPBE 3 to 4% too low. Over both H and heavier atoms, 45 isotope shifts were 4.6% off. Most of the measured lines were read in abstracts, reviews and tables, and no mode in a gap of the host's bands was among them.", "known_error": "No larger cell was tried in this host. In silicon, a cell of this size with this k-mesh mostly gave wavenumbers up to 3% lower than one of 216 sites, and another structure for H beside Pt or Ag. Harder PAW files at 950 eV changed 115 defects' modes by 0.5% on average and 7% at most. Moving every atom changed three defects' by at most 0.2%. A mode near a band's edge can count as local in one cell and not in another, and one can be missed if it's weakly localised, above all in a gap, or if it lies mostly on a displaced neighbour. Under 1,000 cm⁻¹ HSE06's values, which come from its forces, are now and then rough. ", "definitions": "A local mode here lies outside the perfect crystal's phonon bands (over 1% above their top, or in a gap and 2.5% clear of them), and has at least 30% of its kinetic energy on the light atoms and their neighbours. The defect's other atoms may have modes of their own, which are given apart, and only where they were calculated and lie over 2% above the bands. The point group is that of the atoms within about 3 Å of the defect, to 0.05 Å. Modes that it makes degenerate are given as one, at their mean, since the cell's shape and its k-points can split them, and can lower the point group too. Wavenumbers are harmonic unless they're called anharmonic, and are for each element's commonest isotope. Whether a mode shows in infrared absorption or Raman scattering isn't calculated. A light atom's force constants and own wavenumbers are with every other atom held, along its three principal axes, and aren't lines of a spectrum. Its quartiles are those of the wavenumbers among which its kinetic energy along that axis is shared once all atoms move. Inside the host's bands these are rough, since they rest mostly on the perfect crystal's force constants, and are no sharp lines. A small v is a vacancy.", "notes": ["In r²SCAN an empty level lies only 0.22 eV above a filled one of the same spin, which can soften its modes too much.", "In a cell of 64 sites with one k-point its structure, its electrons or its highest mode changed, so the methods aren't compared there, and HSE06 wasn't run.", "Its values may then still depend on the cell's size and the k-points.", "PBEsol has no values, as by our test it relaxed to another structure, or put the unpaired electrons elsewhere.", "RPBE has no values, as by our test it relaxed to another structure, or put the unpaired electrons elsewhere."], "structure_in_r²SCAN": {"shape": "One C lies on a 4-fold site of P, with 3 In at 2.22 to 2.23 Å and 1 Cd at 2.55 Å. One Cd lies on a 4-fold site of In, with 1 C at 2.55 Å and 3 P at 2.58 Å. Those two atoms are 2.55 Å apart.", "point_group": "C3v", "atoms_Å": {"C#1": "0.000 0.000 0.000", "In#2": "-1.200 -1.444 -1.194", "In#3": "-1.199 1.197 1.442", "In#4": "1.444 1.198 -1.198", "Cd#5": "1.470 -1.471 1.471"}, "largest_force_left_eV/Å": 0.006}, "electrons_in_r²SCAN": {"net_spin_μB": 1, "moments_in_the_atoms'_spheres_μB": {"C#1": 0.33}, "least_gap_within_one_spin_at_the_k_point_eV": 0.22, "energies_of_other_net_spins_above_it_unrelaxed_eV": {"3 μB": 1.95}}, "top_of_the_host's_phonon_bands_in_r²SCAN": "341 cm⁻¹, from the force constants of a perfect cell of 216 sites. Those lack the long-range field of the longest longitudinal optical waves, which may lie higher, or in a gap. Without that field a gap among the optical bands can also close, and a mode in it then isn't listed.", "local_modes": [{"r²SCAN_wavenumber_cm⁻¹": 531, "degeneracy": 2, "split_in_this_cell_into_cm⁻¹": [532, 531], "lies": "56% above the host's phonon bands", "shares_of_its_kinetic_energy": {"C#1": 0.95}, "isotopes_in_r²SCAN": [{"change": "¹³C in place of ¹²C at C#1", "wavenumber_cm⁻¹": 511, "shift_cm⁻¹": -19.8}]}, {"r²SCAN_wavenumber_cm⁻¹": 348, "degeneracy": 1, "lies": "2% above the host's phonon bands, but so near them that the longest longitudinal optical waves, which the cell lacks, may reach it", "shares_of_its_kinetic_energy": {"C#1": 0.46}, "moves_for_a_longest_of_1": {"C#1": "-0.57 0.58 -0.58", "In#2": "0.04 0.03 0.04", "In#3": "0.04 -0.04 -0.03", "In#4": "-0.03 -0.04 0.04"}, "changes_of_bonds_with_those_moves": {"C#1–In#2": -0.3, "C#1–In#3": -0.3, "C#1–In#4": -0.31, "C#1–Cd#5": 0.99}, "direction_of_C#1's_move": "0° from a ⟨111⟩ direction", "isotopes_in_r²SCAN": [{"change": "¹³C in place of ¹²C at C#1", "no_value": "It then mixes with other modes, or no longer counts as local."}]}], "light_atoms_in_r²SCAN": [{"atom": "C#1", "neighbours_Å": {"In#2": 2.225, "In#3": 2.225, "In#4": 2.226, "Cd#5": 2.547}, "principal_axes": [{"axis": "-0.14 -0.77 -0.63", "force_constant_eV/Å²": 11.9, "own_wavenumber_cm⁻¹": 519, "quartiles_cm⁻¹": [530, 530, 530]}, {"axis": "0.81 0.28 -0.52", "force_constant_eV/Å²": 11.9, "own_wavenumber_cm⁻¹": 518, "quartiles_cm⁻¹": [530, 530, 530]}, {"axis": "0.57 -0.58 0.58", "force_constant_eV/Å²": 4.41, "own_wavenumber_cm⁻¹": 316, "quartiles_cm⁻¹": [300, 330, 350]}]}], "bonds_by_method_Å": {"mean from C#1 to In#2, In#3 and In#4": {"r²SCAN": 2.225}}, "host_crystal": {"primitive_cell_Å": ["2.9534 -2.9534 0.0000", "-2.9534 0.0000 -2.9533", "2.9534 2.9534 0.0000"], "supercell_matrices": {"64 sites": [[-2, -4, -2], [-2, 0, 2], [-2, 0, -2]]}}, "run_times": ["r²SCAN relaxation, force constants and local modes, in VASP, in the small cell, on a 2×2×2 k-mesh (64 atoms): 9,708 s on 32 vCPUs (AMD EPYC).", "r²SCAN relaxation and displacements, in VASP, in the small cell (64 atoms): 2,887 s on 16 vCPUs (AMD EPYC).", "PBEsol relaxation and displacements, in VASP, in the small cell, on a 2×2×2 k-mesh (64 atoms): 2,144 s on 32 vCPUs (AMD EPYC).", "RPBE relaxation and displacements, in VASP, in the small cell, on a 2×2×2 k-mesh (64 atoms): 2,135 s on 32 vCPUs (Intel Xeon).", "r²SCAN single point at another spin, in VASP, in the small cell, on a 2×2×2 k-mesh (64 atoms): 1,439 s on 32 vCPUs (AMD EPYC)."]}